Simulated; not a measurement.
{"material": "Ibam Ba₂ZnBi₂(010) on Aea2 Si₂CN₄(100)", "family": "junctions of semiconductors and insulators", "design": {"substrate": "Si2CN4", "film": "Ba2ZnBi2", "fit": 1}, "method": "One abrupt interface between two stoichiometric slabs in vacuum, at 0 K, with the film strained to the substrate. Indices are on the axes of each space group's standard setting. Each crystal was relaxed beforehand in r²SCAN+rVV10 in VASP. The learned potential PET-MAD ranked its faces and endings, and with D3 chose the arrangement, and but for magnetic metals and some other magnets set the film's thinning and inner displacements and each slab's far face, which DFT holds as they are. r²SCAN+rVV10 in our DFT code (PAW, 480 eV, dipole correction) relaxed up to 6 Å on each side of the interface, and the same atoms of each slab alone, for up to three pairs of endings. The values are those of the pair with the highest work of separation less the cost of its two cuts, which is the potential's less what the bare slabs gain in DFT. Band edges are those of the unstrained bulk crystals in HSE06, plus any spin–orbit shift from r²SCAN in VASP, lined up by the atoms' potentials in each slab's middle, and followed to the interface along any field there.", "check_against_measurements": {"summary": "The valence offsets were compared with published measurements on 103 pairs, whatever face was measured, and the conduction offsets on 40, many of them derived from measured gaps. They were 0.91 and 0.93 eV off (root mean square). Half of the valence offsets were within 0.38 eV, but 19 missed by over 1 eV, and the worst by 3.9 eV. Sorted afterwards, those with a face that is said to be made neutral by a partly filled plane, or with a warning of a field, did no better than predicting no change, and those with a gap of over 6 eV were about 1.2 eV off. The work and the dipole are unchecked. About a fifth of the library was added after this comparison: most of its magnets, ordered alloys and semimetals, every crystal of over 24 atoms, and those with Pr, Nd or a noble gas.", "properties": {"valence offset": {"bar": "missed, with a mean error in a change of 0.92 eV, against a bar of 0.35 and 1.76 for predicting no change", "least_change_taken_as_resolved": "0.95 eV"}, "conduction offset": {"bar": "missed, with a mean error in a change of 0.70 eV, against a bar of 0.35 and 1.42 for predicting no change", "least_change_taken_as_resolved": "0.95 eV"}}}, "known_limit": "Our DFT code often warns that a k-mesh, which is shifted off Γ, lacks the crystal's symmetry. For 107 bulk crystals with that warning, the HSE06 gaps were within 0.1 eV of VASP's. Its effect on the slabs is untested.", "warnings": ["Spin–orbit coupling may close or invert Ba₂ZnBi₂'s gap, which these edges don't allow for, so they may be out by a few tenths of an eV.", "Nothing tests how far the two crystals would react in time, or whether this interface could be grown. Other faces, endings or oxygen contents can give very different values."], "caution": "Some of these results are doubtful; see the notes after them.", "substrate": {"formula": "Si2CN4", "space_group": "Aea2", "lattice_lengths_A": [5.447, 13.937, 4.835], "face": "(100)", "cells_in_the_ending": 1, "outer_planes_before_relaxing": "SiN, CN₂ at 0.7 Å, SiN at 1.3 Å, SiN at 2.8 Å", "on_the_relaxed_bare_face": "each element's outermost atom lies at a depth of 0.0 Å for N, 0.4 Å for C and 0.5 Å for Si", "hse06_gap_eV": 5.77, "r2scan_rvv10_gap_without_spin_orbit_coupling_eV": 4.9, "spin_orbit_coupling_included": false, "bare_ionisation_energy_eV": 7.69, "bare_electron_affinity_eV": 1.92}, "film": {"formula": "Ba2ZnBi2", "space_group": "Ibam", "lattice_lengths_A": [7.304, 14.387, 7.094], "face": "(010)", "cells_in_the_ending": 1, "outer_planes_before_relaxing": "Ba₂, Bi₂ at 0.3 Å, Zn₂ at 1.9 Å", "on_the_relaxed_bare_face": "each element's outermost atom lies at a depth of 0.0 Å for Ba, 0.3 Å for Bi and 1.9 Å for Zn", "note": "The lattice lengths are the unstrained crystal's, and the bare levels the strained film's.", "hse06_gap_eV": 0.03, "r2scan_rvv10_gap_without_spin_orbit_coupling_eV": 0.37, "spin_orbit_coupling_included": true, "bare_ionisation_energy_eV": 2.51, "bare_electron_affinity_eV": 2.48}, "fit": "2 cells of Ba₂ZnBi₂(010) on 3 of Si₂CN₄(100), with [101] along [01-3], in 101.1 Å² and 227 atoms; the film is strained by −0.7% and −1.8% in the plane and +0.9% along its normal", "values": {"valence_offset_eV": 3.93, "conduction_offset_eV": -1.81, "work_of_separation_J_per_m2": 0.69, "shortest_distance_across_A": 2.7, "interface_dipole_eV": -1.25, "alignment": "straddling (type I), with the lower conduction edge in Ba₂ZnBi₂ and the higher valence edge in Ba₂ZnBi₂"}, "standard_errors": {}, "definitions": {"valence_offset_eV": "The film's valence edge less the substrate's.", "conduction_offset_eV": "The film's conduction edge less the substrate's.", "work_of_separation_J_per_m2": "The energy to part the interface into two relaxed slabs, with the film still strained.", "shortest_distance_across_A": "The shortest distance between an atom of the substrate and one of the film.", "interface_dipole_eV": "How far joining raises the film's levels against the substrate's, from where a common vacuum level puts them."}, "search": ["the learned potential PET-MAD, with D3's dispersion, relaxed 32 placings, and has a work of separation of 0.82 J/m² for this one", "Si₂CN₄ ends, before relaxing and in one cell of its face, in SiN, CN₂ at 0.7 Å, SiN at 1.3 Å, SiN at 2.8 Å", "Ba₂ZnBi₂ ends, before relaxing and in one cell of its face, in Ba₂, Bi₂ at 0.3 Å, Zn₂ at 1.9 Å"], "other_endings": [], "bonding": "shortest distance across 2.70 Å (Ba–N, the film's atom first); contacts within 1.17 times their covalent radii and 0.7 Å of both atoms' shortest: Ba–N 5.9 per nm² at 2.70–3.22 Å, Bi–Si 2.0 per nm² at 2.85–2.90 Å, Ba–Si 3.0 per nm² at 3.33–3.41 Å, Ba–C 1.0 per nm² at 3.38 Å", "structure": {"cell_A": [[7.253, 6.968, 0.0], [-7.253, 6.968, 0.0], [0.0, 0.0, 60.48]], "symbols": "N Si N C N Si N N Si N C N Si N N Si N C N Si N N Si N C N Si N N Si N C N Si N N Si N C N Si N N Si N C N Si N N Si N C N Si N N Si N C N Si N N Si N C N Si N N Si N C N Si N N Si N C N Si N N Si N C N Si N N Si N C N Si N N Si N C N Si N N Si N C N Si N N Si N C N Si N N Si N C N Si N N Si N C N Si N N Si N C N Si N N Si N C N Si N Ba Ba Bi Bi Zn Zn Bi Bi Ba Ba Ba Ba Bi Bi Zn Zn Bi Bi Ba Ba Ba Ba Bi Bi Zn Zn Bi Bi Ba Ba Ba Ba Bi Bi Zn Zn Bi Bi Ba Ba Ba Ba Bi Bi Zn Zn Bi Bi Ba Ba Ba Ba Bi Bi Zn Zn Bi Bi Ba Ba Ba Ba Bi Bi Zn Zn Bi Bi Ba Ba Ba Ba Bi Bi Zn Zn Bi Bi Ba Ba", "substrate_atoms": 147, "positions_from_the_learned_potential_A": [[1.68, 9.65, 7.51], [0.19, 9.3, 8.01], [-0.53, 7.8, 7.94], [-0.29, 6.6, 7.97], [-4.99, 5.42, 8.0], [2.4, 10.76, 8.53], [-0.75, 10.46, 8.8], [1.68, 10.71, 10.14], [0.0, 11.07, 10.26], [-0.27, 12.73, 10.45], [2.2, 6.93, 10.74], [2.19, 8.1, 11.03], [2.42, 9.76, 11.37], [-0.75, 10.16, 11.53], [1.68, 10.14, 12.88], [0.01, 9.78, 13.04], [-0.27, 8.16, 13.42], [-0.24, 6.97, 13.56], [-5.11, 5.77, 13.7], [2.42, 11.12, 14.09], [-0.74, 10.77, 14.24], [1.68, 10.77, 15.6], [0.01, 11.12, 15.76], [-0.27, 12.74, 16.14], [2.18, 6.97, 16.28], [2.14, 8.16, 16.43], [2.42, 9.78, 16.81], [-0.74, 10.14, 16.96], [1.68, 10.14, 18.33], [0.01, 9.78, 18.48], [-0.27, 8.16, 18.87], [-0.24, 6.97, 19.01], [-5.11, 5.77, 19.15], [2.42, 11.12, 19.53], [-0.74, 10.77, 19.69], [1.68, 10.76, 21.06], [0.02, 11.13, 21.18], [-0.19, 12.79, 21.49], [2.23, 7.09, 21.77], [2.17, 8.22, 22.19], [2.43, 9.9, 22.34], [-0.72, 10.24, 22.46], [1.7, 10.4, 23.84], [0.01, 10.14, 24.03], [-0.26, 8.44, 24.51], [-0.05, 7.29, 24.17], [-5.09, 5.95, 25.02], [2.6, 11.19, 25.12], [-0.72, 11.12, 25.18], [-3.15, 9.65, 7.51], [-4.64, 9.3, 8.01], [-5.37, 7.8, 7.94], [-5.12, 6.6, 7.97], [4.68, 5.42, 8.0], [-2.44, 10.76, 8.53], [1.66, 3.5, 8.8], [-3.16, 10.71, 10.14], [2.42, 4.1, 10.26], [2.15, 5.76, 10.45], [-2.63, 6.93, 10.74], [-2.65, 8.1, 11.03], [-2.41, 9.76, 11.37], [1.67, 3.19, 11.53], [-3.15, 10.14, 12.88], [2.42, 2.82, 13.04], [-5.11, 8.16, 13.42], [-5.08, 6.97, 13.56], [4.56, 5.77, 13.7], [-2.41, 11.12, 14.09], [1.68, 3.8, 14.24], [-3.15, 10.77, 15.6], [2.42, 4.15, 15.76], [2.14, 5.77, 16.14], [-2.66, 6.97, 16.28], [-2.69, 8.16, 16.43], [-2.41, 9.78, 16.81], [1.68, 3.17, 16.96], [-3.15, 10.14, 18.33], [2.42, 2.82, 18.48], [-5.11, 8.16, 18.87], [-5.08, 6.97, 19.01], [4.56, 5.77, 19.15], [-2.41, 11.12, 19.53], [1.68, 3.8, 19.69], [-3.17, 10.78, 21.09], [2.44, 4.3, 21.16], [2.21, 5.95, 21.39], [-2.61, 7.05, 21.81], [-2.66, 8.22, 22.12], [-2.39, 9.88, 22.36], [1.58, 3.55, 22.57], [-3.09, 10.34, 23.91], [2.51, 3.01, 24.13], [-4.93, 8.28, 24.35], [-4.97, 7.11, 24.66], [4.77, 6.08, 23.85], [-2.27, 11.65, 24.83], [1.68, 4.1, 25.12], [-0.73, 2.68, 7.51], [-2.22, 2.33, 8.01], [4.3, 7.8, 7.94], [4.55, 6.6, 7.97], [-0.15, 5.42, 8.0], [-0.02, 3.79, 8.53], [-3.17, 3.5, 8.8], [-0.74, 3.74, 10.14], [-2.42, 4.1, 10.26], [-2.69, 5.76, 10.45], [7.04, 6.93, 10.74], [-0.23, 1.13, 11.03], [0.0, 2.79, 11.37], [-3.16, 3.19, 11.53], [-0.74, 3.17, 12.88], [-2.41, 2.82, 13.04], [4.56, 8.16, 13.42], [4.59, 6.97, 13.56], [-0.27, 5.77, 13.7], [0.01, 4.15, 14.09], [-3.15, 3.8, 14.24], [-0.74, 3.8, 15.6], [-2.41, 4.15, 15.76], [-2.69, 5.77, 16.14], [7.01, 6.97, 16.28], [-0.27, 1.2, 16.43], [0.01, 2.82, 16.81], [-3.15, 3.17, 16.96], [-0.74, 3.17, 18.33], [-2.41, 2.82, 18.48], [4.56, 8.16, 18.87], [4.59, 6.97, 19.01], [-0.27, 5.77, 19.15], [0.01, 4.15, 19.53], [-3.15, 3.8, 19.69], [-0.75, 3.81, 21.01], [-2.42, 4.23, 21.16], [-2.62, 5.88, 21.54], [7.17, 6.99, 21.68], [0.0, 1.2, 21.9], [-0.0, 2.83, 22.18], [-3.14, 3.26, 22.39], [-0.69, 3.39, 23.65], [-2.36, 3.13, 23.91], [4.85, 8.43, 24.43], [4.81, 7.26, 24.12], [0.1, 6.11, 23.94], [0.58, 4.49, 23.95], [-3.02, 4.03, 25.12], [4.76, 5.88, 52.96], [1.66, 9.37, 52.97], [-1.93, 2.4, 52.69], [1.1, 12.86, 52.69], [-0.42, 11.12, 51.03], [-0.42, 0.66, 51.03], [1.11, 9.37, 49.42], [5.32, 5.89, 49.42], [-5.54, 5.88, 49.07], [4.71, 9.38, 49.06], [1.08, 9.37, 45.74], [5.34, 5.88, 45.74], [-5.55, 5.9, 45.41], [4.72, 9.36, 45.41], [-4.04, 7.63, 43.77], [-4.04, 4.14, 43.78], [4.72, 5.87, 42.13], [1.7, 9.38, 42.13], [-1.91, 2.4, 41.81], [1.09, 12.86, 41.8], [4.71, 5.89, 38.48], [1.71, 9.36, 38.48], [-1.93, 2.41, 38.16], [1.09, 12.84, 38.16], [-0.42, 11.11, 36.51], [-0.42, 0.66, 36.52], [1.1, 9.36, 34.88], [5.33, 5.9, 34.87], [-5.54, 5.88, 34.55], [4.71, 9.38, 34.55], [1.09, 9.42, 31.19], [5.29, 5.87, 31.22], [-5.58, 5.88, 30.99], [4.71, 9.35, 30.8], [-4.03, 7.59, 29.31], [-4.04, 4.29, 29.24], [4.56, 5.73, 27.46], [1.72, 9.66, 27.44], [-1.99, 2.51, 27.12], [0.74, 12.9, 27.41], [-2.5, 5.88, 52.96], [1.66, 2.41, 52.97], [-1.93, 9.37, 52.69], [1.1, 5.89, 52.69], [-0.42, 4.15, 51.03], [-0.42, 7.63, 51.03], [1.11, 2.4, 49.42], [-1.94, 5.89, 49.42], [1.71, 5.88, 49.07], [-2.54, 9.38, 49.06], [1.08, 2.41, 45.74], [-1.91, 5.88, 45.74], [1.7, 5.9, 45.41], [-2.53, 9.36, 45.41], [3.21, 7.63, 43.77], [3.21, 4.14, 43.78], [-2.53, 5.87, 42.13], [1.7, 2.41, 42.13], [-1.91, 9.36, 41.81], [1.09, 5.89, 41.8], [-2.54, 5.89, 38.48], [1.71, 2.4, 38.48], [-1.93, 9.38, 38.16], [1.09, 5.87, 38.16], [-0.42, 4.14, 36.51], [-0.42, 7.63, 36.52], [1.1, 2.39, 34.88], [-1.92, 5.9, 34.87], [1.71, 5.88, 34.55], [-2.54, 9.38, 34.55], [1.08, 2.41, 31.28], [-1.89, 5.88, 31.29], [1.73, 5.94, 30.75], [-2.5, 9.38, 30.93], [3.19, 7.7, 29.1], [3.21, 3.99, 29.21], [-2.43, 5.97, 27.8], [1.64, 2.26, 27.81], [-1.86, 9.23, 27.0], [1.14, 5.75, 27.13]], "relaxed_positions_A": [[1.68, 9.65, 7.51], [0.19, 9.3, 8.01], [-0.53, 7.8, 7.94], [-0.29, 6.6, 7.97], [-4.99, 5.42, 8.0], [2.4, 10.76, 8.53], [-0.75, 10.46, 8.8], [1.68, 10.71, 10.14], [0.0, 11.07, 10.26], [-0.27, 12.73, 10.45], [2.2, 6.93, 10.74], [2.19, 8.1, 11.03], [2.42, 9.76, 11.37], [-0.75, 10.16, 11.53], [1.68, 10.14, 12.88], [0.01, 9.78, 13.04], [-0.27, 8.16, 13.42], [-0.24, 6.97, 13.56], [-5.11, 5.77, 13.7], [2.42, 11.12, 14.09], [-0.74, 10.77, 14.24], [1.68, 10.77, 15.6], [0.01, 11.12, 15.76], [-0.27, 12.74, 16.14], [2.18, 6.97, 16.28], [2.14, 8.16, 16.43], [2.42, 9.78, 16.81], [-0.74, 10.14, 16.96], [1.68, 10.14, 18.33], [0.01, 9.78, 18.48], [-0.27, 8.16, 18.87], [-0.24, 6.97, 19.01], [-5.11, 5.77, 19.15], [2.42, 11.12, 19.53], [-0.74, 10.77, 19.69], [1.68, 10.76, 21.05], [0.01, 11.13, 21.2], [-0.2, 12.8, 21.46], [2.22, 7.1, 21.75], [2.17, 8.23, 22.16], [2.43, 9.91, 22.36], [-0.73, 10.25, 22.47], [1.7, 10.39, 23.85], [0.01, 10.11, 24.06], [-0.26, 8.42, 24.49], [-0.07, 7.27, 24.15], [-5.08, 5.94, 24.98], [2.6, 11.17, 25.16], [-0.73, 11.07, 25.22], [-3.15, 9.65, 7.51], [-4.64, 9.3, 8.01], [-5.37, 7.8, 7.94], [-5.12, 6.6, 7.97], [4.68, 5.42, 8.0], [-2.44, 10.76, 8.53], [1.66, 3.5, 8.8], [-3.16, 10.71, 10.14], [2.42, 4.1, 10.26], [2.15, 5.76, 10.45], [-2.63, 6.93, 10.74], [-2.65, 8.1, 11.03], [-2.41, 9.76, 11.37], [1.67, 3.19, 11.53], [-3.15, 10.14, 12.88], [2.42, 2.82, 13.04], [-5.11, 8.16, 13.42], [-5.08, 6.97, 13.56], [4.56, 5.77, 13.7], [-2.41, 11.12, 14.09], [1.68, 3.8, 14.24], [-3.15, 10.77, 15.6], [2.42, 4.15, 15.76], [2.14, 5.77, 16.14], [-2.66, 6.97, 16.28], [-2.69, 8.16, 16.43], [-2.41, 9.78, 16.81], [1.68, 3.17, 16.96], [-3.15, 10.14, 18.33], [2.42, 2.82, 18.48], [-5.11, 8.16, 18.87], [-5.08, 6.97, 19.01], [4.56, 5.77, 19.15], [-2.41, 11.12, 19.53], [1.68, 3.8, 19.69], [-3.17, 10.78, 21.08], [2.44, 4.3, 21.18], [2.21, 5.97, 21.34], [-2.62, 7.06, 21.79], [-2.66, 8.23, 22.09], [-2.41, 9.89, 22.38], [1.58, 3.57, 22.56], [-3.11, 10.33, 23.92], [2.5, 2.98, 24.18], [-5.01, 8.26, 24.27], [-5.01, 7.1, 24.62], [4.81, 6.04, 23.84], [-2.27, 11.64, 24.88], [1.67, 4.11, 25.12], [-0.73, 2.68, 7.51], [-2.22, 2.33, 8.01], [4.3, 7.8, 7.94], [4.55, 6.6, 7.97], [-0.15, 5.42, 8.0], [-0.02, 3.79, 8.53], [-3.17, 3.5, 8.8], [-0.74, 3.74, 10.14], [-2.42, 4.1, 10.26], [-2.69, 5.76, 10.45], [7.04, 6.93, 10.74], [-0.23, 1.13, 11.03], [0.0, 2.79, 11.37], [-3.16, 3.19, 11.53], [-0.74, 3.17, 12.88], [-2.41, 2.82, 13.04], [4.56, 8.16, 13.42], [4.59, 6.97, 13.56], [-0.27, 5.77, 13.7], [0.01, 4.15, 14.09], [-3.15, 3.8, 14.24], [-0.74, 3.8, 15.6], [-2.41, 4.15, 15.76], [-2.69, 5.77, 16.14], [7.01, 6.97, 16.28], [-0.27, 1.2, 16.43], [0.01, 2.82, 16.81], [-3.15, 3.17, 16.96], [-0.74, 3.17, 18.33], [-2.41, 2.82, 18.48], [4.56, 8.16, 18.87], [4.59, 6.97, 19.01], [-0.27, 5.77, 19.15], [0.01, 4.15, 19.53], [-3.15, 3.8, 19.69], [-0.76, 3.81, 21.01], [-2.42, 4.24, 21.18], [-2.64, 5.89, 21.48], [7.18, 7.0, 21.65], [0.04, 1.22, 21.82], [0.01, 2.84, 22.18], [-3.15, 3.28, 22.39], [-0.69, 3.38, 23.65], [-2.36, 3.11, 23.92], [4.85, 8.4, 24.39], [4.84, 7.23, 24.09], [0.07, 6.1, 23.87], [0.57, 4.5, 23.96], [-3.02, 3.98, 25.14], [4.81, 5.92, 52.98], [1.71, 9.41, 52.99], [-1.88, 2.44, 52.71], [1.15, 12.9, 52.71], [-0.37, 11.15, 51.05], [-0.37, 0.7, 51.05], [1.16, 9.41, 49.44], [5.37, 5.92, 49.44], [-5.49, 5.92, 49.09], [4.76, 9.41, 49.08], [1.13, 9.41, 45.76], [5.39, 5.92, 45.76], [-5.5, 5.93, 45.43], [4.77, 9.39, 45.43], [-3.99, 7.66, 43.79], [-3.99, 4.18, 43.8], [4.77, 5.91, 42.15], [1.76, 9.42, 42.15], [-1.86, 2.43, 41.83], [1.14, 12.89, 41.82], [4.76, 5.92, 38.5], [1.76, 9.4, 38.5], [-1.87, 2.45, 38.18], [1.14, 12.88, 38.18], [-0.37, 11.14, 36.53], [-0.36, 0.69, 36.54], [1.15, 9.39, 34.9], [5.38, 5.93, 34.89], [-5.49, 5.92, 34.57], [4.76, 9.41, 34.57], [1.15, 9.43, 31.3], [5.33, 5.9, 31.32], [-5.56, 5.87, 31.04], [4.8, 9.34, 30.82], [-3.98, 7.62, 29.4], [-4.0, 4.24, 29.29], [4.62, 5.79, 27.47], [1.72, 9.65, 27.47], [-1.9, 2.54, 27.17], [0.86, 12.95, 27.49], [-2.45, 5.92, 52.98], [1.71, 2.44, 52.99], [-1.88, 9.41, 52.71], [1.15, 5.93, 52.71], [-0.37, 4.18, 51.05], [-0.37, 7.66, 51.05], [1.16, 2.44, 49.44], [-1.89, 5.92, 49.44], [1.76, 5.92, 49.09], [-2.49, 9.41, 49.08], [1.13, 2.44, 45.76], [-1.86, 5.92, 45.76], [1.75, 5.93, 45.43], [-2.48, 9.39, 45.43], [3.26, 7.66, 43.79], [3.26, 4.18, 43.8], [-2.48, 5.91, 42.15], [1.76, 2.45, 42.15], [-1.86, 9.4, 41.83], [1.14, 5.93, 41.82], [-2.49, 5.92, 38.5], [1.76, 2.43, 38.5], [-1.87, 9.42, 38.18], [1.14, 5.91, 38.18], [-0.37, 4.18, 36.53], [-0.36, 7.66, 36.54], [1.15, 2.42, 34.9], [-1.87, 5.93, 34.89], [1.76, 5.92, 34.57], [-2.49, 9.41, 34.57], [1.14, 2.43, 31.28], [-1.84, 5.9, 31.28], [1.74, 5.99, 30.77], [-2.41, 9.44, 30.96], [3.23, 7.73, 29.16], [3.26, 4.07, 29.27], [-2.44, 5.96, 27.82], [1.76, 2.3, 27.82], [-1.87, 9.24, 27.16], [1.14, 5.76, 27.19]], "largest_force_eV_per_A": 0.047}, "notes_on_the_results": {"warnings": ["The joined cell has rearranged, moving an atom of Si in Si₂CN₄ by 1.2 Å, and another search could end elsewhere."]}, "run_times": ["structure search with the learned potential PET-MAD and D3 (227 atoms): 624 s on 16 vCPUs (AMD EPYC).", "r²SCAN+rVV10 potentials and edges of a bulk crystal in our DFT code, 2 runs (10 to 14 atoms): 5 to 13 s each on 16 vCPUs (AMD EPYC).", "HSE06 band edges of a bulk crystal in our DFT code, 2 runs (10 to 14 atoms): 16 to 21 s each on 16 vCPUs (AMD EPYC).", "r²SCAN+rVV10 relaxation of a slab in our DFT code, 3 runs (80 to 227 atoms): 96 to 1,802 s each on 16 vCPUs (Intel Xeon).", "r²SCAN+rVV10 single point of a slab in our DFT code, 3 runs (80 to 227 atoms): 51 to 433 s each on 16 vCPUs (AMD EPYC, Intel Xeon)."]}